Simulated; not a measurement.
{"formula": "TiMo2Sn", "space_group": "Ama2", "property": "Bader charges", "method": {"name": "r²SCAN, with Bader's analysis of the density", "program": "our DFT code", "known_error": "In our tests on over 100 crystals, our DFT code's and VASP's mean charges of an element differed by 0.01 e in the median, and by about 0.3 e at most, in perchlorates, where our DFT code's match a calculation with all the electrons."}, "notes": ["Sites are numbered by element in the order of the structure's list, and are given only where an element's atoms differ by 0.05 e or more.", "A Bader charge is not an oxidation state: in a salt it's usually smaller, and in an alloy it also counts how the atoms share the space.", "Our own script averages the atoms' charges, and gives any maximum of the density on a bond between two like atoms of a non-metal or metalloid to those atoms.", "Electrons between the atoms, as in an electride, count as an atom's unless the density has a maximum there.", "The values leave out spin–orbit coupling."], "values": {"mean_charges_e": {"Ti": 1.18, "Mo": -0.24, "Sn": -0.71}, "charges_of_unlike_sites_e": {"Mo1": -0.13, "Mo2": -0.35}, "mean_basin_volumes_Å3": {"Ti": 10.6, "Mo": 18.0, "Sn": 20.2}}, "structure": {"cell": {"a": 5.145, "b": 7.184, "c": 7.228}, "sites": [["Ti", "4b", 0.25, 0.1293, 0], ["Mo", "4a", 0, 0, 0.3865], ["Mo", "4b", 0.25, 0.3754, 0.2518], ["Sn", "4b", 0.25, 0.2578, 0.6294]], "relaxed_in": "r²SCAN", "starting_structure": "a guess, made by putting other elements into another crystal's structure, and relaxing or resizing it with learned potentials"}, "ground_state": {"method": "r²SCAN", "program": "our DFT code", "energy_above_hull_meV_per_atom": 7, "magnetic_order": "none"}, "run_times": {"this_property": ["Our DFT code, r²SCAN single point with Bader charges (8 atoms, 640 k-points): 51 s on 4 vCPUs (AMD EPYC)."]}}